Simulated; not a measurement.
{"formula": "Fr2MnH5", "space_group": "I4mm", "property": "magnetic ground state among collinear orders", "method": {"name": "r²SCAN", "program": "dft", "known_error": "On insulators without a U in our tests, it told rightly whether a magnet has a net moment or is an antiferromagnet in 124 of 135, missed measured ordered moments by 0.4 μB on average, and gave an order to 9 of 22 that really have none."}, "notes": ["The moments are spins alone, and a site's is that within a sphere whose radius is about 0.4 of its atom's shortest bond.", "A label such as H2 counts that element's sites, in the structure's order.", "The values with spin–orbit coupling rest on a further run, with no atom moved and the spins started along c. All the others leave it out.", "Nearly all the compounds of Fr from which the hull is built are copies of like elements' compounds, so a missing competing phase is likelier than usual."], "caution": "Some of these results are doubtful; see the notes after them.", "values": {"magnetic_order": "antiferromagnetic", "kind_of_order_is_decided_in_this_method": true, "net_moment_μB_per_formula_unit": 0.0, "site_moments_μB": {"Mn": [2.83, -2.83], "H2": [0.04, -0.04]}, "with_spin_orbit": {"sizes_of_spin_moments_μB": {"Mn": 2.83}}, "without_it_on_the_same_k_points": {"sizes_of_spin_moments_μB": {"Mn": 2.83}}, "list_of_orders": [{"order": "the ground state's order (spins opposed in half of the Mn–Mn pairs at 6.46 Å and all at 6.55 Å)", "energy_meV_per_magnetic_atom": -8.2}, {"order": "spins opposed in half of the Mn–Mn pairs at 6.46 Å and half at 6.55 Å", "energy_meV_per_magnetic_atom": -4.1}, {"order": "parallel spins", "energy_meV_per_magnetic_atom": 0}, {"order": "spins opposed in all of the Mn–Mn pairs at 6.46 Å and none at 6.55 Å", "energy_meV_per_magnetic_atom": 0.2}]}, "structure": {"cell": {"a": 6.545, "c": 9.006}, "sites": [["Fr", "4b", 0, 0.5, 0], ["Mn", "2a", 0, 0, 0.2243], ["H", "2a", 0, 0, 0.0303], ["H", "8c", 0.1774, 0.1774, 0.26]], "relaxed_in": "r²SCAN", "starting_structure": "a guess, made by putting other elements into another crystal's structure, with its cell estimated from like compounds, by learned potentials and a fit to DFT's volumes"}, "ground_state": {"method": "r²SCAN", "program": "dft", "energy_above_hull_meV_per_atom": 11}, "notes_on_the_results": {"notes": ["By their coarse meshes of k-points, the list's energies can be several meV off.", "Spins are opposed in half of the Mn–Mn pairs at 6.46 Å and in all at 6.55 Å. The spins form alternating (110) layers, 4.6 Å apart. With its spins parallel, the net moment is 4.00 μB per formula unit, which counts the spin outside the spheres too.", "This is the lowest state found from five collinear starts. The list's distances and energies, per Mn, are from rougher runs with fewer k-points, on the structure relaxed from parallel spins. With the full k-points, and relaxed only where that promised a gain, this state lies 8.2 meV per Mn below parallel spins. Relaxing this order promised next to no gain, so its structure is the one to which the parallel start relaxed. The list leaves out the state without moments, which lies at +3254.", "Without a U, the gap in r²SCAN of a compound with moments on an open d shell can be several times too narrow."]}}